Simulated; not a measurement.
{"formula": "Sr2Pd2Si", "space_group": "Fdd2", "property": "Bader charges", "method": {"name": "r²SCAN, with Bader's analysis of the density", "program": "our DFT code", "known_error": "In our tests on over 100 crystals, our DFT code's and VASP's mean charges of an element differed by 0.01 e in the median, and by about 0.3 e at most, in perchlorates, where our DFT code's match a calculation with all the electrons."}, "notes": ["A Bader charge is not an oxidation state: in a salt it's usually smaller, and in an alloy it also counts how the atoms share the space.", "Our own script averages the atoms' charges, and gives any maximum of the density on a bond between two like atoms of a non-metal or metalloid to those atoms.", "Electrons between the atoms, as in an electride, count as an atom's unless the density has a maximum there."], "caution": "The crystal's structure or ground state is in some doubt; see the notes after the results.", "values": {"mean_charges_e": {"Sr": 1.32, "Pd": -1.1, "Si": -0.45}, "mean_basin_volumes_Å3": {"Sr": 19.9, "Pd": 26.5, "Si": 24.6}}, "structure": {"cell": {"a": 10.34, "b": 15.362, "c": 5.918}, "sites": [["Sr", "16b", 0.083, 0.202, 0], ["Pd", "16b", 0.0939, 0.1284, 0.4942], ["Si", "8a", 0, 0, 0.2861]], "relaxed_in": "r²SCAN", "starting_structure": "a guess, made by putting other elements into another crystal's structure, and relaxing or resizing it with learned potentials"}, "ground_state": {"method": "r²SCAN", "program": "our DFT code", "energy_above_hull_meV_per_atom": 0, "magnetic_order": "none"}, "notes_on_the_results": {"notes": ["The remaining notes are on the crystal's structure and ground state.", "Learned potentials relaxed some other structures of this formula and put them higher, and DFT didn't calculate them, so one may still be lower."]}, "run_times": {"this_property": ["Our DFT code, r²SCAN single point with Bader charges (10 atoms, 480 k-points): 15 s on 16 vCPUs (AMD EPYC)."]}}